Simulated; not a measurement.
{"formula": "Rb3LuSi2O7", "space_group": "P6_3/mmc", "property": "band gap", "method": {"name": "HSE06, without phonons or spin–orbit coupling, but for the values that name the coupling", "program": "dft", "known_error": "In our tests on crystals other than halides to which it gave 4 to 6 eV, HSE06 missed 14 measured band gaps by 0.4 eV on average, nearly always too narrow, and 28 edges of absorption by as much, either way."}, "structure": {"cell": {"a": 5.817, "c": 13.964}, "sites": [["Rb", "2b", 0, 0, 0.25], ["Rb", "4f", "1/3", "2/3", 0.6001], ["Lu", "2a", 0, 0, 0], ["Si", "4f", "1/3", "2/3", 0.1302], ["O", "2c", "1/3", "2/3", 0.25], ["O", "12k", 0.1801, 0.3602, 0.0935]], "relaxed_in": "r²SCAN", "starting_structure": "a guess, made by putting other elements into another crystal's structure, and relaxing or resizing it with learned potentials"}, "values": {"band_gap_eV": 5.38, "gap_type": "direct", "valence_top_at": "Γ", "conduction_bottom_at": "Γ", "least_direct_gap_eV": 5.38, "band_gap_with_spin_orbit_eV": 5.38}, "ground_state": {"method": "r²SCAN", "program": "dft", "energy_above_hull_meV_per_atom": 0, "band_gap_eV": 4.38, "magnetic_order": "none"}, "notes_on_the_results": {"notes": ["Spin–orbit coupling doesn't change the gap in r²SCAN on this structure, and so is taken not to change HSE06's."]}, "run_times": {"this_property": ["HSE06 single point with band energies (26 atoms, 32 k-points, bands at 2 k-points): 23 s on 16 vCPUs (AMD EPYC).", "r²SCAN+SOC single point with band energies (26 atoms, 32 k-points, with a search for the band edges over many further k-points): 15 s on 16 vCPUs (Intel Xeon).", "Together these used 10 vCPU-minutes.", "Of these, the runs added for a study of the band edges with spin–orbit coupling (methods run: r²SCAN+SOC) used 4.0 vCPU-minutes.", "A calculation may also rest on runs that weren't added for it."]}}